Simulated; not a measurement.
{"formula": "La2YTe4", "space_group": "I-42d", "property": "plasma frequency and Fermi velocity", "method": {"name": "r²SCAN+rVV10", "program": "The DFT code and BoltzTraP2 26.3.1", "known_error": "In our tests on 28 metals, its plasma frequencies missed the measured ones by 13% in the median and were mostly too high, most of all in the magnets Fe and FeSn, at 1.7 and 2.6 times the measured."}, "notes": ["BoltzTraP2 interpolated the bands from 59 irreducible k-points. The sums over the Fermi surface are at 300 K, without spin–orbit coupling. The plasma frequency is Drude's, unscreened. All electrons are taken to have one mean free path λ, which isn't calculated. Correlations that make electrons heavier are left out."], "structure": {"cell": {"a": 9.474, "c": 9.67}, "sites": [["La", "8d", 0.3805, 0.25, 0.125], ["Y", "4a", 0, 0, 0], ["Te", "16e", 0.0731, 0.1817, 0.2961]], "relaxed_in": "r²SCAN+rVV10", "starting_structure": "a guess, made by putting other elements into another crystal's structure, and relaxing or resizing it with learned potentials"}, "values": {"plasma_frequency_eV": 2.14, "rms_fermi_velocity_1e5_m_per_s": 2.57, "resistivity_times_mean_free_path_1e-16_ohm_m2": 28.7, "lowest_plasma_frequency_eV": 2.06, "highest_plasma_frequency_eV": 2.18, "resistivity_times_mean_free_path_along_best_axis_1e-16_ohm_m2": 28.0, "resistivity_times_mean_free_path_along_worst_axis_1e-16_ohm_m2": 30.4}, "ground_state": {"method": "r²SCAN+rVV10", "program": "dft", "energy_above_hull_meV_per_atom": 52, "magnetic_order": "none"}, "notes_on_the_results": {"notes": ["The plasma frequency is 2.18 eV in the ab plane and 2.06 along c, with a root mean square of 2.14. On their own k-mesh, these sums have 0.82 states per eV and atom at the Fermi level.", "The resistivity times λ is 28.0 × 10⁻¹⁶ Ω m² in the ab plane and 30.4 along c, with a harmonic mean of 28.7."]}, "run_times": {"this_property": ["r²SCAN+rVV10 single point with band energies, 3 runs (14 atoms, 5×5×5 k-mesh): from 18 s (bands at 27 k-points) to 94 s (bands at 320 k-points) on 16 vCPUs (Intel Xeon), summing to 2.4 min.", "BoltzTraP2, band interpolation and Boltzmann transport, 2 runs (14 atoms): 2 s (5 bands, 27 irreducible k-points) and 2 s (6 bands, 59 irreducible k-points) on 4 vCPUs (AMD EPYC).", "Together these used 39 vCPU-minutes."]}}